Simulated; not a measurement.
{"material": "P6₃/mmc Tl(0001) on P4₁2₁2 SiO₂(001)", "family": "metals on semiconductors and insulators", "design": {"substrate": "SiO2 P4_12_12", "film": "Tl", "fit": 1}, "method": "One abrupt interface between two stoichiometric slabs in vacuum, at 0 K, with the film strained to the substrate. Indices are on the axes of each space group's standard setting. Each crystal was relaxed beforehand in r²SCAN+rVV10 in VASP. The learned potential PET-MAD ranked its faces and endings, and with D3 chose the arrangement, and but for magnetic metals and some other magnets set the film's thinning and inner displacements and each slab's far face, which DFT holds as they are. r²SCAN+rVV10 in our DFT code (PAW, 480 eV, dipole correction) relaxed up to 6 Å on each side of the interface, and the same atoms of each slab alone, for up to three pairs of endings. The values are those of the pair with the highest work of separation less the cost of its two cuts, which is the potential's less what the bare slabs gain in DFT. Band edges are those of the unstrained bulk crystals in HSE06, plus any spin–orbit shift from r²SCAN in VASP, lined up by the atoms' potentials in each slab's middle, and followed to the interface along any field there.", "check_against_measurements": {"summary": "The barriers were compared with published measurements on 249 pairs, whatever face was measured and with a pair's two barriers related by its measured gap, and were 0.45 eV off for electrons and 0.53 for holes (root mean square), with the largest misses on wide gaps. Their differences between two substrates under one metal beat predicting none, though for electrons only narrowly without the gaps of over 5 eV, but those between two metals on one substrate didn't: they were 0.44 eV off against 0.38, though 70% of those measured at 0.2 eV or more had the right sign. The works were compared with those of 62 pairs, mostly from liquid drops on ceramics or glass and then raised by 28% (the median by which the solid metals' calculated surface energies exceed their liquids' measured surface tensions), and were 0.76 J/m² too high on average, most of all on nitrides, SiC and diamond, and their differences were worse than predicting none (1.04 against 0.54 J/m²). The dipole is unchecked. Where two metals' barriers were calculated to differ by 0.65 eV or more, the measured difference was typically a third of that, so a ranking of metals is the calculation's, and may not hold in real contacts. The 25 electron barriers that were calculated at 0.6 eV or less, with 1.5 eV or more for holes, were 0.5 eV too low on average. About a fifth of the library was added after this comparison: most of its magnets, ordered alloys and semimetals, every crystal of over 24 atoms, and those with Pr, Nd or a noble gas. Eleven electron barriers with those metals, seven of them Cr's, were then 0.77 eV off, or 0.43 without Cr on BN, which was 2.2 eV too low. Three more were stopped unfinished.", "properties": {"electron barrier": {"bar": "missed, with an error in a change of substrate of 0.63 eV, against a bar of 0.40 and 1.31 for predicting no change", "least_change_taken_as_resolved": "0.65 eV"}, "hole barrier": {"bar": "missed, with an error in a change of substrate of 0.80 eV, against a bar of 0.40 and 1.71 for predicting no change", "least_change_taken_as_resolved": "0.8 eV"}}, "failed": {"a barrier's change between two metals on one substrate": "an error of 0.44 eV, against a bar of 0.40 and 0.38 for predicting no change", "work of separation": "an error in a change of 1.04 J/m², against a bar of 0.45 and 0.54 for predicting no change"}}, "known_limit": "Against measurements of liquid metals on crystals with a gap, this method's works of separation did worse than predicting no change. They are those of ideal, clean faces, and can be many times the measured ones, above all on diamond, SiC and nitrides.", "warnings": ["Nothing tests how far the two crystals would react in time, or whether this interface could be grown. Other faces, endings or oxygen contents can give very different values."], "caution": "Some of these results are doubtful; see the notes after them.", "substrate": {"formula": "SiO2", "space_group": "P4_12_12", "lattice_lengths_A": [4.954, 4.954, 6.855], "face": "(001)", "cells_in_the_ending": 1, "outer_planes_before_relaxing": "O, Si at 1.3 Å, O at 1.7 Å, O at 2.5 Å", "on_the_relaxed_bare_face": "each element's outermost atom lies at a depth of 0.0 Å for O and 1.4 Å for Si", "hse06_gap_eV": 7.56, "r2scan_rvv10_gap_without_spin_orbit_coupling_eV": 6.27, "spin_orbit_coupling_included": false, "bare_ionisation_energy_eV": 11.44, "bare_electron_affinity_eV": 3.88}, "film": {"formula": "Tl", "space_group": "P6_3/mmc", "lattice_lengths_A": [3.499, 3.499, 5.533], "face": "(0001)", "cells_in_the_ending": 1, "outer_planes_before_relaxing": "Tl, Tl at 2.8 Å", "note": "The lattice lengths are the unstrained crystal's, and the bare levels the strained film's.", "bare_work_function_eV": 3.72}, "fit": "12 cells of Tl(0001) on 5 of SiO₂(001), with [11-20] along [110], in 122.7 Å² and 225 atoms; the film is strained by +0.1% and −3.7% in the plane and +2.2% along its normal", "values": {"electron_barrier_eV": 3.25, "hole_barrier_eV": 4.3, "work_of_separation_J_per_m2": 1.21, "shortest_distance_across_A": 2.39, "interface_dipole_eV": -3.41}, "standard_errors": {}, "definitions": {"electron_barrier_eV": "The substrate's conduction edge less the Fermi level.", "hole_barrier_eV": "The Fermi level less the substrate's valence edge.", "work_of_separation_J_per_m2": "The energy to part the interface into two relaxed slabs, with the film still strained.", "shortest_distance_across_A": "The shortest distance between an atom of the substrate and one of the film.", "interface_dipole_eV": "How far joining raises the film's levels against the substrate's, from where a common vacuum level puts them."}, "search": ["the learned potential PET-MAD, with D3's dispersion, relaxed 32 placings of 2 pairs of endings, and has a work of separation of 1.20 J/m² for this one", "SiO₂ ends, before relaxing and in one cell of its face, in O, Si at 1.3 Å, O at 1.7 Å, O at 2.5 Å", "Tl ends, before relaxing and in one cell of its face, in Tl, Tl at 2.8 Å"], "other_endings": ["in the same DFT with SiO₂ ending in O, Si at 0.4 Å, O at 0.9 Å, O at 1.7 Å, which ranks 0.69 J/m² behind: electron barrier 3.26 eV, hole barrier 4.30 eV, dipole −3.44 eV and work of separation 0.54 J/m², with a bare ionisation energy of 11.46 eV for SiO₂ and Tl–O nearest across (its joined cell's furthest atom, of Tl, moved 1.11 Å; less sure, for states deep in a bare slab's gap and a rearranged bare slab)"], "bonding": "shortest distance across 2.39 Å (Tl–O, the film's atom first); contacts within 1.17 times their covalent radii and 0.7 Å of both atoms' shortest: Tl–O 2.4 per nm² at 2.39–2.42 Å, Tl–Si 2.4 per nm² at 2.69–2.88 Å", "structure": {"cell_A": [[4.954, 4.954, 0.0], [-14.861, 9.907, 0.0], [0.0, 0.0, 46.08]], "symbols": "O Si O O Si O O Si O O Si O O Si O O Si O O Si O O Si O O Si O O Si O O Si O O Si O O Si O O Si O O Si O O Si O O Si O O Si O O Si O O Si O O Si O O Si O O Si O O Si O O Si O O Si O O Si O O Si O O Si O O Si O O Si O O Si O O Si O O Si O O Si O O Si O O Si O O Si O O Si O O Si O O Si O O Si O O Si O O Si O O Si O O Si O O Si O O Si O O Si O O Si O O Si O O Si O O Si O O Si O O Si O Tl Tl Tl Tl Tl Tl Tl Tl Tl Tl Tl Tl Tl Tl Tl Tl Tl Tl Tl Tl Tl Tl Tl Tl Tl Tl Tl Tl Tl Tl Tl Tl Tl Tl Tl Tl Tl Tl Tl Tl Tl Tl Tl Tl Tl Tl Tl Tl Tl Tl Tl Tl Tl Tl Tl Tl Tl Tl Tl Tl", "substrate_atoms": 165, "positions_from_the_learned_potential_A": [[-6.86, 11.21, 7.05], [-8.0, 10.85, 7.98], [-13.6, 9.41, 8.28], [-8.69, 11.84, 9.05], [-8.4, 13.36, 9.52], [-11.82, 8.59, 10.0], [-9.35, 13.69, 10.78], [-10.88, 8.94, 11.25], [-6.14, 10.48, 11.69], [-11.21, 8.0, 12.52], [-6.47, 11.42, 12.97], [-8.0, 11.21, 13.42], [-5.52, 11.08, 14.23], [-8.94, 10.87, 14.68], [-13.69, 9.34, 15.13], [-8.6, 11.82, 15.94], [-8.39, 13.35, 16.39], [-11.82, 8.6, 16.84], [-9.34, 13.69, 17.66], [-10.87, 8.94, 18.11], [-6.13, 10.48, 18.56], [-11.21, 8.0, 19.37], [-6.47, 11.42, 19.82], [-8.02, 11.16, 20.16], [-5.56, 11.11, 21.11], [-8.91, 10.84, 21.46], [-13.78, 9.34, 22.0], [-8.39, 11.79, 22.66], [-8.34, 13.31, 23.17], [-11.81, 8.78, 23.62], [-9.33, 13.38, 24.47], [-10.83, 9.49, 24.69], [-11.34, 9.24, 26.18], [-1.91, 6.25, 7.05], [-3.05, 5.9, 7.98], [-3.69, 9.41, 8.28], [-3.73, 6.89, 9.05], [-3.45, 8.41, 9.52], [-1.91, 8.59, 10.0], [-4.39, 8.74, 10.78], [-5.92, 3.99, 11.25], [-1.18, 5.52, 11.69], [-1.3, 8.0, 12.52], [-1.51, 6.47, 12.97], [-3.05, 6.26, 13.42], [-0.57, 6.13, 14.23], [-3.99, 5.92, 14.68], [-3.78, 9.34, 15.13], [-3.65, 6.86, 15.94], [-3.44, 8.39, 16.39], [-1.91, 8.6, 16.84], [-4.38, 8.73, 17.66], [-5.92, 3.99, 18.11], [-1.17, 5.52, 18.56], [-1.3, 8.0, 19.37], [-1.51, 6.47, 19.82], [-3.07, 6.25, 20.18], [-0.58, 6.09, 21.09], [-3.96, 5.93, 21.47], [-3.92, 9.33, 22.04], [-3.46, 6.85, 22.71], [-3.44, 8.37, 23.23], [-1.96, 8.82, 23.68], [-4.41, 8.42, 24.54], [-5.92, 4.59, 24.72], [-6.29, 4.22, 26.24], [-6.86, 6.25, 7.05], [-8.0, 5.9, 7.98], [-8.65, 9.41, 8.28], [-8.69, 6.89, 9.05], [-8.4, 8.41, 9.52], [-6.87, 8.59, 10.0], [-9.35, 8.74, 10.78], [-5.92, 8.94, 11.25], [-6.14, 5.52, 11.69], [-6.26, 8.0, 12.52], [-6.47, 6.47, 12.97], [-8.0, 6.26, 13.42], [-5.52, 6.13, 14.23], [-3.99, 10.87, 14.68], [-8.73, 9.34, 15.13], [-8.6, 6.86, 15.94], [-8.39, 8.39, 16.39], [-6.86, 8.6, 16.84], [-9.34, 8.73, 17.66], [-5.92, 8.94, 18.11], [-6.13, 5.52, 18.56], [-6.26, 8.0, 19.37], [-6.47, 6.47, 19.82], [-7.98, 6.23, 20.34], [-5.51, 6.17, 21.1], [-4.03, 10.87, 21.56], [-8.7, 9.31, 21.94], [-8.7, 6.85, 22.85], [-8.41, 8.4, 23.23], [-6.87, 8.52, 23.7], [-9.35, 8.86, 24.47], [-5.91, 7.8, 24.81], [-5.89, 6.2, 24.5], [-11.82, 11.21, 7.05], [-12.95, 10.85, 7.98], [1.26, 4.46, 8.28], [1.22, 1.94, 9.05], [1.5, 3.45, 9.52], [3.04, 3.63, 10.0], [0.56, 3.79, 10.78], [3.99, 3.99, 11.25], [-11.09, 10.48, 11.69], [-11.21, 12.95, 12.52], [-11.42, 11.42, 12.97], [-12.95, 11.21, 13.42], [-10.48, 11.08, 14.23], [-13.9, 10.87, 14.68], [1.17, 4.38, 15.13], [1.3, 1.91, 15.94], [1.51, 3.44, 16.39], [3.05, 3.65, 16.84], [0.57, 3.78, 17.66], [3.99, 3.99, 18.11], [-11.08, 10.48, 18.56], [-11.21, 12.95, 19.37], [-11.42, 11.42, 19.82], [-12.93, 11.22, 20.34], [-10.45, 11.1, 21.09], [0.94, 0.98, 21.57], [1.22, 4.42, 22.11], [1.24, 1.9, 22.87], [1.47, 3.43, 23.36], [2.98, 3.55, 23.92], [0.47, 3.77, 24.6], [-10.78, 12.67, 24.82], [-10.76, 11.1, 24.37], [-1.91, 1.3, 7.05], [1.91, 5.9, 7.98], [-3.69, 4.46, 8.28], [1.22, 6.89, 9.05], [-3.45, 3.45, 9.52], [-1.91, 3.63, 10.0], [-4.39, 3.79, 10.78], [-0.97, 3.99, 11.25], [3.77, 5.52, 11.69], [-1.3, 3.05, 12.52], [-1.51, 1.51, 12.97], [1.91, 6.26, 13.42], [-0.57, 1.17, 14.23], [0.96, 5.92, 14.68], [-3.78, 4.38, 15.13], [1.3, 6.86, 15.94], [-3.44, 3.44, 16.39], [-1.91, 3.65, 16.84], [-4.38, 3.78, 17.66], [-0.96, 3.99, 18.11], [3.78, 5.52, 18.56], [-1.3, 3.05, 19.37], [-1.51, 1.51, 19.82], [1.92, 6.25, 20.33], [-0.58, 1.21, 21.1], [0.95, 5.92, 21.58], [-3.76, 4.39, 21.91], [1.19, 6.9, 22.84], [-3.48, 3.49, 23.21], [-1.95, 3.64, 23.71], [-4.43, 3.97, 24.44], [-1.05, 3.32, 25.03], [-1.11, 1.84, 25.59], [-4.12, 8.99, 39.03], [-4.8, 7.2, 36.18], [-4.07, 8.94, 33.34], [-4.62, 7.04, 30.77], [-3.31, 8.22, 27.36], [-6.6, 6.52, 39.03], [-2.33, 9.68, 36.18], [-6.54, 6.46, 33.34], [-2.25, 9.46, 30.46], [-5.42, 5.79, 27.91], [-0.82, 8.17, 39.03], [-1.5, 6.38, 36.18], [-0.76, 8.11, 33.34], [-1.43, 6.17, 30.04], [0.13, 7.22, 27.0], [0.01, 4.87, 39.03], [-0.68, 3.07, 36.18], [0.06, 4.81, 33.34], [-0.65, 2.88, 30.58], [0.83, 3.83, 27.84], [-3.29, 5.69, 39.03], [-3.98, 3.9, 36.18], [-3.24, 5.64, 33.34], [-3.87, 3.69, 30.19], [-2.29, 4.84, 27.04], [-2.47, 2.39, 39.03], [1.8, 5.55, 36.18], [-2.41, 2.34, 33.34], [1.83, 5.32, 30.71], [-1.82, 1.41, 27.83], [3.31, 4.04, 39.03], [-12.23, 12.15, 36.18], [3.37, 3.99, 33.34], [-12.18, 11.8, 30.24], [-10.91, 12.98, 27.47], [0.83, 1.56, 39.03], [-9.76, 14.63, 36.18], [0.89, 1.51, 33.34], [-9.68, 14.38, 30.08], [-13.69, 10.61, 26.36], [-8.25, 13.12, 39.03], [-8.93, 11.33, 36.18], [-8.19, 13.07, 33.34], [-8.83, 11.16, 30.75], [-7.45, 12.27, 27.45], [-7.42, 9.82, 39.03], [-8.11, 8.03, 36.18], [-7.37, 9.77, 33.34], [-8.03, 7.71, 30.39], [-6.78, 8.79, 27.22], [-10.72, 10.65, 39.03], [-11.41, 8.85, 36.18], [-10.67, 10.59, 33.34], [-11.3, 8.48, 30.49], [-9.79, 9.89, 27.92], [-9.9, 7.34, 39.03], [-5.63, 10.5, 36.18], [-9.84, 7.29, 33.34], [-5.69, 10.09, 30.08], [-9.15, 6.48, 27.38]], "relaxed_positions_A": [[-6.86, 11.21, 7.05], [-8.0, 10.85, 7.98], [-13.6, 9.41, 8.28], [-8.69, 11.84, 9.05], [-8.4, 13.36, 9.52], [-11.82, 8.59, 10.0], [-9.35, 13.69, 10.78], [-10.88, 8.94, 11.25], [-6.14, 10.48, 11.69], [-11.21, 8.0, 12.52], [-6.47, 11.42, 12.97], [-8.0, 11.21, 13.42], [-5.52, 11.08, 14.23], [-8.94, 10.87, 14.68], [-13.69, 9.34, 15.13], [-8.6, 11.82, 15.94], [-8.39, 13.35, 16.39], [-11.82, 8.6, 16.84], [-9.34, 13.69, 17.66], [-10.87, 8.94, 18.11], [-6.13, 10.48, 18.56], [-11.21, 8.0, 19.37], [-6.47, 11.42, 19.82], [-8.02, 11.16, 20.15], [-5.56, 11.12, 21.1], [-8.9, 10.85, 21.46], [-13.81, 9.33, 21.98], [-8.38, 11.8, 22.65], [-8.35, 13.32, 23.17], [-11.81, 8.81, 23.56], [-9.32, 13.39, 24.47], [-10.85, 9.53, 24.66], [-11.4, 9.3, 26.14], [-1.91, 6.25, 7.05], [-3.05, 5.9, 7.98], [-3.69, 9.41, 8.28], [-3.73, 6.89, 9.05], [-3.45, 8.41, 9.52], [-1.91, 8.59, 10.0], [-4.39, 8.74, 10.78], [-5.92, 3.99, 11.25], [-1.18, 5.52, 11.69], [-1.3, 8.0, 12.52], [-1.51, 6.47, 12.97], [-3.05, 6.26, 13.42], [-0.57, 6.13, 14.23], [-3.99, 5.92, 14.68], [-3.78, 9.34, 15.13], [-3.65, 6.86, 15.94], [-3.44, 8.39, 16.39], [-1.91, 8.6, 16.84], [-4.38, 8.73, 17.66], [-5.92, 3.99, 18.11], [-1.17, 5.52, 18.56], [-1.3, 8.0, 19.37], [-1.51, 6.47, 19.82], [-3.07, 6.26, 20.17], [-0.58, 6.09, 21.08], [-3.95, 5.92, 21.48], [-3.94, 9.33, 22.01], [-3.46, 6.86, 22.7], [-3.45, 8.38, 23.22], [-1.96, 8.85, 23.63], [-4.42, 8.44, 24.53], [-5.93, 4.61, 24.7], [-6.36, 4.26, 26.21], [-6.86, 6.25, 7.05], [-8.0, 5.9, 7.98], [-8.65, 9.41, 8.28], [-8.69, 6.89, 9.05], [-8.4, 8.41, 9.52], [-6.87, 8.59, 10.0], [-9.35, 8.74, 10.78], [-5.92, 8.94, 11.25], [-6.14, 5.52, 11.69], [-6.26, 8.0, 12.52], [-6.47, 6.47, 12.97], [-8.0, 6.26, 13.42], [-5.52, 6.13, 14.23], [-3.99, 10.87, 14.68], [-8.73, 9.34, 15.13], [-8.6, 6.86, 15.94], [-8.39, 8.39, 16.39], [-6.86, 8.6, 16.84], [-9.34, 8.73, 17.66], [-5.92, 8.94, 18.11], [-6.13, 5.52, 18.56], [-6.26, 8.0, 19.37], [-6.47, 6.47, 19.82], [-7.99, 6.24, 20.33], [-5.5, 6.15, 21.09], [-4.03, 10.87, 21.57], [-8.69, 9.32, 21.93], [-8.69, 6.86, 22.85], [-8.42, 8.41, 23.24], [-6.89, 8.54, 23.73], [-9.37, 8.87, 24.46], [-5.92, 7.81, 24.84], [-5.88, 6.22, 24.46], [-11.82, 11.21, 7.05], [-12.95, 10.85, 7.98], [1.26, 4.46, 8.28], [1.22, 1.94, 9.05], [1.5, 3.45, 9.52], [3.04, 3.63, 10.0], [0.56, 3.79, 10.78], [3.99, 3.99, 11.25], [-11.09, 10.48, 11.69], [-11.21, 12.95, 12.52], [-11.42, 11.42, 12.97], [-12.95, 11.21, 13.42], [-10.48, 11.08, 14.23], [-13.9, 10.87, 14.68], [1.17, 4.38, 15.13], [1.3, 1.91, 15.94], [1.51, 3.44, 16.39], [3.05, 3.65, 16.84], [0.57, 3.78, 17.66], [3.99, 3.99, 18.11], [-11.08, 10.48, 18.56], [-11.21, 12.95, 19.37], [-11.42, 11.42, 19.82], [-12.94, 11.21, 20.32], [-10.45, 11.09, 21.08], [0.94, 0.98, 21.56], [1.24, 4.42, 22.08], [1.25, 1.91, 22.84], [1.49, 3.44, 23.34], [3.0, 3.56, 23.88], [0.49, 3.8, 24.56], [-10.77, 12.68, 24.81], [-10.74, 11.12, 24.32], [-1.91, 1.3, 7.05], [1.91, 5.9, 7.98], [-3.69, 4.46, 8.28], [1.22, 6.89, 9.05], [-3.45, 3.45, 9.52], [-1.91, 3.63, 10.0], [-4.39, 3.79, 10.78], [-0.97, 3.99, 11.25], [3.77, 5.52, 11.69], [-1.3, 3.05, 12.52], [-1.51, 1.51, 12.97], [1.91, 6.26, 13.42], [-0.57, 1.17, 14.23], [0.96, 5.92, 14.68], [-3.78, 4.38, 15.13], [1.3, 6.86, 15.94], [-3.44, 3.44, 16.39], [-1.91, 3.65, 16.84], [-4.38, 3.78, 17.66], [-0.96, 3.99, 18.11], [3.78, 5.52, 18.56], [-1.3, 3.05, 19.37], [-1.51, 1.51, 19.82], [1.91, 6.26, 20.31], [-0.58, 1.21, 21.09], [0.95, 5.93, 21.57], [-3.73, 4.39, 21.91], [1.19, 6.91, 22.83], [-3.47, 3.49, 23.23], [-1.96, 3.64, 23.75], [-4.45, 3.98, 24.43], [-1.01, 3.32, 25.05], [-1.0, 1.81, 25.56], [-3.95, 8.79, 38.87], [-4.63, 7.0, 36.02], [-3.9, 8.74, 33.18], [-4.44, 6.89, 30.66], [-3.38, 8.26, 27.45], [-6.43, 6.31, 38.87], [-2.16, 9.47, 36.02], [-6.37, 6.26, 33.18], [-2.02, 9.19, 30.44], [-5.65, 5.83, 27.92], [-0.65, 7.97, 38.87], [-1.33, 6.17, 36.02], [-0.59, 7.91, 33.18], [-1.24, 5.95, 30.14], [-0.03, 7.23, 27.17], [0.18, 4.66, 38.87], [-0.51, 2.87, 36.02], [0.23, 4.61, 33.18], [-0.47, 2.61, 30.5], [0.7, 3.95, 27.78], [-3.12, 5.49, 38.87], [-3.81, 3.7, 36.02], [-3.07, 5.43, 33.18], [-3.71, 3.6, 30.15], [-2.4, 4.85, 27.07], [-2.3, 2.19, 38.87], [1.97, 5.35, 36.02], [-2.24, 2.13, 33.18], [2.04, 5.13, 30.61], [-1.98, 1.53, 27.72], [3.48, 3.84, 38.87], [-12.06, 11.95, 36.02], [3.53, 3.78, 33.18], [-12.02, 11.7, 30.22], [-11.04, 13.03, 27.47], [1.0, 1.36, 38.87], [-9.59, 14.43, 36.02], [1.06, 1.31, 33.18], [-9.53, 14.22, 30.09], [-13.72, 10.65, 26.68], [-8.08, 12.92, 38.87], [-8.76, 11.13, 36.02], [-8.02, 12.86, 33.18], [-8.66, 10.99, 30.66], [-7.59, 12.39, 27.45], [-7.25, 9.62, 38.87], [-7.94, 7.82, 36.02], [-7.2, 9.56, 33.18], [-7.9, 7.49, 30.29], [-6.8, 8.86, 27.27], [-10.56, 10.44, 38.87], [-11.24, 8.65, 36.02], [-10.5, 10.39, 33.18], [-11.16, 8.34, 30.45], [-9.89, 9.89, 27.91], [-9.73, 7.14, 38.87], [-5.46, 10.3, 36.02], [-9.68, 7.09, 33.18], [-5.55, 9.95, 30.05], [-9.31, 6.57, 27.36]], "largest_force_eV_per_A": 0.059}, "notes_on_the_results": {"warnings": ["Alone, the slab of SiO₂ has states deep in its gap, as a face that isn't fully reconstructed does. Its bare levels, the dipole and the work may therefore be far from a real surface's, and so may the line-up where the crystals hardly bond.", "The joined cell has rearranged, moving an atom of O in SiO₂ by 2.7 Å, and another search could end elsewhere.", "Alone, the slab of SiO₂ has rearranged, moving an atom of O by 2.5 Å, much as in the joined cell. Its bare levels are that slab's, and the work is measured against it.", "Alone, the slab of Tl has rearranged, moving an atom of Tl by 1.7 Å. Its bare levels are that slab's, and the work is measured against it."]}, "run_times": ["structure search with the learned potential PET-MAD and D3 (225 atoms): 879 s on 16 vCPUs (AMD EPYC).", "r²SCAN+rVV10 potentials and edges of a bulk crystal in our DFT code (12 atoms): 4 s on 16 vCPUs (AMD EPYC).", "HSE06 band edges of a bulk crystal in our DFT code (12 atoms): 8 s on 16 vCPUs (AMD EPYC).", "r²SCAN+rVV10 relaxation of a slab in our DFT code, 5 runs (60 to 225 atoms): 103 to 704 s each on 16 vCPUs (AMD EPYC, Intel Xeon).", "r²SCAN+rVV10 single point of a slab in our DFT code, 2 runs (225 atoms): 221 to 225 s each on 60 vCPUs (AMD EPYC).", "r²SCAN+rVV10 single point of a slab in our DFT code, 3 runs (60 to 165 atoms): 74 to 226 s each on 16 vCPUs (Intel Xeon)."]}